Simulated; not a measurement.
{"subject": "a clean grain boundary", "material": "TiN (rock salt)", "boundary": "Σ21 (111) twist boundary", "method": "Plane-wave PAW DFT in our DFT code, at 0 K, without vibrations or spin–orbit coupling. The cell is a periodic bicrystal of 140 atoms, with two equivalent boundaries about 12 Å apart. r²SCAN relaxed its atoms (to 0.01 eV/Å, from a shaken start in place of the program's test for saddles) and its third vector, with the other two held at r²SCAN's bulk lattice. The boundary's energy is the bicrystal's excess over the perfect crystal, on the same k-points in the plane. The work of separation is the energy to part one boundary into two faces in the same repeat, so it has no plastic work and no larger reconstruction. The faces are as the cut leaves them, and may keep part of the boundary. r²SCAN relaxed the faces on a coarser mesh, and their energy is on the bicrystal's. The values in PBEsol and RPBE are single points on r²SCAN's structures, scaled evenly to each method's own bulk volume. The bicrystal's mesh has 72 k-points, a Gaussian smearing of 0.15 eV is extrapolated to none, and the smooth cutoff's middle is 510 eV in r²SCAN, 480 eV in PBEsol and 480 eV in RPBE. The search for lower electronic states was on for these energies.", "search": "Potentials only proposed the structures. 624 trials, many with annealing, varied the grains' slide and the boundary's number of atoms, in one coincidence cell alone, at the crystal's own composition. Most ran on the learned potential NEP89, and the learned potential PET-MAD ranked the best. The first two searches, which were independent, ended on the same energy. r²SCAN relaxed 4 candidates, and this is the lowest that ended soundly, or the simplest within 0.003 J/m² plus 0.7% of it. The cut is the weakest that the potential found among 122 flat and wavy ones.", "lab_check": "Our energies of conducting compounds' boundaries have no lab check, as we found no usable measurement.", "our_tests": "These are of samples from all our crystals. Of 62 boundaries searched again, about three times as long and from other seeds, 4 fell by 3 to 5% in energy and no other by over 1%. In 30, grains 1.7 times as thick changed the energy by 1.3% on average (at most 6.5%), and the excess volume by 0.03 Å (10% of its mean). Relaxing 13 again, with no symmetry and the program's own tolerances and test for saddles, left 12 within 0.5%, while one grain of the other transformed. On six, VASP's r²SCAN was within 3% of our DFT code's in the work of separation, and in the energy within 4%, or 0.003 J/m² for a twin of 0.02.", "doubts": ["Its work of separation is an upper bound, as a larger repeat or a further search may find a weaker cut.", "Some of these results are doubtful; see the notes after them."], "geometry": {"disorientation_deg": 21.8, "lower_grain's_directions": {"x": "[5-4-1]", "y": "[12-3]"}, "r²SCAN_lattice_constants_A": [4.232, 4.232, 4.232], "in_series": ["twist on (111), at 21.8° (the twist angle)"]}, "boundary_energy_J_m2": {"r²SCAN": 1.785, "PBEsol": 1.855, "RPBE": 1.538}, "work_of_separation_J_m2": {"r²SCAN": 4.11, "PBEsol": 4.33, "RPBE": 3.1}, "agreement": "The methods agree on the sign of the boundary's energy, and span 18% of r²SCAN's value. The methods agree on the sign of the work of separation, and span 30% of r²SCAN's value.", "r²SCAN_plain_faces": {"about": "r²SCAN relaxed the perfect crystal's slab, 14 Å thick or more and in its smallest repeat, at the flat cut on this plane that the potential found weakest. Where the grains' planes differ, it's the mean of their two slabs. They weren't rebuilt, and here lie well above the faces that the boundary's own cut leaves. The work to those faces is the work of that cleaving less the boundary's energy.", "work_of_cleaving_the_perfect_crystal_J_m2": 7.13, "work_of_separation_to_those_faces_J_m2": 5.34}, "r²SCAN_form": {"about": "A bond joins unlike atoms within 2.64 Å, so any between like atoms go uncounted. An atom is disturbed if its nearest shells, of twelve or more atoms, lie, as a root mean square, over a tenth of the shortest bond from their places in either grain. A hole's radius is the distance from its middle to the nearest nucleus. Counts are for one boundary.", "excess_volume_A3_per_A2": 0.24, "repeat_in_coincidence_cells": 1, "repeat's_area_A2": 54.3, "the_boundary's_plane_is": "no mirror or glide plane", "disturbed_atoms_per_nm2": 51.6, "net_bonds_missing_per_nm2": 11.1, "bonds_cut_in_separation_per_nm2": 33.2, "shortest_distances_A": {"bicrystal": {"N–N": 2.7, "N–Ti": 1.88, "Ti–Ti": 2.73}, "bulk": {"N–N": 2.99, "N–Ti": 2.12, "Ti–Ti": 2.99}}, "roomiest_hole's_radius_A": {"bicrystal": 1.87, "bulk": 1.83}}, "r²SCAN_sites": {"about": "The 12 most disturbed of the boundary's unlike sites, and then the bulk's.", "columns": ["element", "height_over_the_boundary_A", "in_each_repeat", "bonds", "shortest_bond_A", "mean_bond_A", "voronoi_volume_A3", "bader_charge_e"], "rows": [["Ti", -0.87, 1, 4, 1.88, 1.98, 10.9, 1.67], ["N", 0.94, 1, 4, 1.88, 1.98, 10.8, -1.65], ["Ti", -0.68, 1, 6, 2.05, 2.18, 10.3, 1.69], ["N", 0.9, 1, 4, 1.9, 2.0, 10.7, -1.67], ["N", 0.67, 1, 6, 2.09, 2.18, 10.4, -1.75], ["Ti", -0.82, 1, 5, 1.9, 2.13, 10.7, 1.69], ["N", 0.83, 1, 5, 1.92, 2.12, 10.5, -1.69], ["Ti", -0.73, 1, 5, 2.08, 2.1, 10.5, 1.7], ["Ti", -0.75, 1, 5, 1.99, 2.1, 10.4, 1.67], ["Ti", -0.76, 1, 5, 1.92, 2.12, 10.6, 1.7], ["N", 0.78, 1, 5, 2.04, 2.09, 10.4, -1.74], ["N", -2.02, 1, 6, 2.04, 2.09, 9.0, -1.84], ["Ti", "bulk", null, 6, 2.12, 2.12, 9.5, 1.83], ["N", "bulk", null, 6, 2.12, 2.12, 9.5, -1.83]]}, "r²SCAN_other_forms": [{"repeat_in_coincidence_cells": 1, "boundary_energy_J_m2": 1.84, "excess_volume_A3_per_A2": 0.52}, {"repeat_in_coincidence_cells": 1, "boundary_energy_J_m2": 1.997, "excess_volume_A3_per_A2": 0.5}], "r²SCAN_structure": {"about": "The relaxed bicrystal, in Cartesian Å. One boundary lies at z = 12.46, and the other at about 1.", "cell": [[6.857, 3.959, 0.0], [-6.857, 3.959, 0.0], [0.762, -1.489, 24.911]], "atoms": ["N 1.29 4.12 0.32", "N -4.65 3.07 0.37", "N -0.80 6.30 0.44", "N -1.63 3.57 0.49", "N 4.15 4.86 0.56", "N 3.28 1.92 0.60", "N 0.27 1.18 0.61", "Ti -1.23 1.97 1.82", "Ti -2.14 4.92 1.95", "Ti 1.81 1.43 2.00", "Ti 3.75 3.59 2.02", "Ti -0.13 7.14 2.03", "Ti -4.08 2.51 2.09", "Ti 0.81 4.25 2.14", "N 5.39 4.24 3.15", "N 0.46 2.55 3.15", "N -2.46 3.12 3.16", "N 2.46 4.77 3.17", "N -0.51 5.39 3.18", "N -5.35 3.71 3.18", "N 3.43 1.96 3.29", "Ti -0.86 3.66 4.39", "Ti 0.17 0.88 4.40", "Ti -3.75 4.24 4.40", "Ti 4.09 5.34 4.40", "Ti -1.78 6.50 4.41", "Ti 2.12 3.11 4.42", "Ti 1.14 5.95 4.45", "N -1.15 1.98 5.63", "N 0.81 4.24 5.64", "N -2.12 4.81 5.64", "N -4.08 2.55 5.64", "N -0.16 7.08 5.64", "N 1.79 1.41 5.65", "N 3.76 3.68 5.65", "Ti -2.45 3.10 6.85", "Ti 5.40 4.24 6.85", "Ti 0.49 2.56 6.86", "Ti 3.43 1.98 6.86", "Ti -0.49 5.36 6.87", "Ti -5.40 3.67 6.87", "Ti 2.45 4.82 6.88", "N -3.76 4.24 8.08", "N 5.06 2.55 8.08", "N 0.16 0.84 8.08", "N -2.78 1.41 8.08", "N 2.12 3.11 8.08", "N -0.81 3.68 8.09", "N 1.15 5.94 8.09", "Ti -1.14 1.97 9.28", "Ti -2.12 4.81 9.30", "Ti 1.78 1.42 9.32", "Ti -0.17 7.04 9.33", "Ti 3.75 3.68 9.33", "Ti -4.09 2.58 9.33", "Ti 0.86 4.25 9.34", "N 3.43 2.00 10.44", "N 5.35 4.21 10.55", "N 0.51 2.53 10.55", "N -2.46 3.15 10.55", "N 2.46 4.79 10.57", "N -0.46 5.37 10.57", "N -5.39 3.68 10.58", "Ti -0.81 3.66 11.58", "Ti -2.78 1.45 11.63", "Ti 0.13 0.78 11.70", "Ti -3.75 4.33 11.70", "Ti 5.05 2.52 11.73", "Ti 2.14 3.00 11.77", "Ti 1.23 5.95 11.91", "N -0.27 6.74 13.12", "N 3.58 2.04 13.13", "N -4.15 3.06 13.17", "N 1.63 4.35 13.24", "N 0.80 1.62 13.29", "N -2.21 0.89 13.36", "N -1.29 3.80 13.40", "Ti -0.93 2.08 14.38", "Ti 1.03 -0.18 14.38", "Ti 0.05 4.92 14.41", "Ti 2.98 5.48 14.42", "Ti -2.91 4.33 14.44", "Ti 4.98 3.20 14.45", "Ti 2.00 2.69 14.48", "N 1.36 6.05 15.64", "N -0.59 0.39 15.65", "N -1.59 5.47 15.66", "N 2.34 0.95 15.66", "N -2.56 2.64 15.66", "N 0.37 3.22 15.67", "N 3.34 3.78 15.67", "Ti -1.25 3.79 16.86", "Ti -2.24 0.95 16.87", "Ti 6.59 2.64 16.87", "Ti 0.72 1.50 16.87", "Ti -4.20 3.21 16.87", "Ti 3.65 2.08 16.88", "Ti 1.69 4.35 16.88", "N -0.93 2.08 18.09", "N 2.01 2.65 18.10", "N -2.88 4.34 18.10", "N 4.96 3.21 18.10", "N 1.03 -0.18 18.10", "N -3.86 1.52 18.10", "N 0.05 4.91 18.10", "Ti 3.32 3.78 19.31", "Ti 1.36 6.05 19.31", "Ti 2.34 0.96 19.32", "Ti 0.38 3.21 19.32", "Ti -1.58 5.47 19.32", "Ti -2.56 2.65 19.32", "Ti -0.60 0.38 19.32", "N 0.71 1.52 20.54", "N -2.24 0.95 20.54", "N 3.65 2.09 20.54", "N 6.59 2.65 20.54", "N -4.20 3.22 20.54", "N -1.25 3.78 20.54", "N 1.69 4.35 20.54", "Ti -0.93 2.08 21.75", "Ti -2.88 4.35 21.75", "Ti 4.96 3.22 21.77", "Ti -3.86 1.52 21.77", "Ti 1.03 -0.17 21.77", "Ti 0.04 4.93 21.77", "Ti 2.01 2.64 21.78", "N -2.57 2.65 22.96", "N 0.39 3.21 22.97", "N 3.32 3.79 22.97", "N 2.35 0.96 22.98", "N 5.28 1.52 22.98", "N 1.35 6.04 22.98", "N -0.59 0.38 23.00", "Ti -1.24 3.74 24.15", "Ti -4.22 3.23 24.18", "Ti 3.68 2.10 24.20", "Ti -2.22 0.95 24.21", "Ti 0.71 1.51 24.23", "Ti 6.59 2.65 24.26", "Ti 1.69 4.35 24.26"]}, "notes_on_the_results": {"doubts": ["With all its atoms free, the cleaved cell's thin grains or its second boundary changed, and r²SCAN's work of separation was 4.10 J/m². So the half of it around that boundary was held, which can leave the work a few per cent high.", "On the final mesh the cleaved cell has a force of 0.4 eV/Å left, counting its held atoms.", "In r²SCAN, PBEsol and RPBE the cleaved cell is spin-polarised."]}, "run_times": ["search for the boundary's low forms, on the learned potential NEP89 (in LAMMPS) and the learned potential PET-MAD, 2 runs: 535 to 567 s each on 16 vCPUs (AMD EPYC).", "r²SCAN relaxation of the bulk, in our DFT code (2 atoms): 16 s on 16 vCPUs (AMD EPYC).", "r²SCAN relaxation of one form of the boundary, with single points of it and of the perfect crystal, in our DFT code, 4 runs (136 to 178 atoms): 485 to 1,251 s each on 32 vCPUs (AMD EPYC 9755, Intel Xeon).", "r²SCAN single points of the bicrystal and the perfect crystal, in our DFT code (140 atoms): 1,024 s on 32 vCPUs (AMD EPYC 9755).", "search for the weakest cut, on the learned potential PET-MAD, 2 runs (140 atoms): 141 to 208 s each on 16 vCPUs (AMD EPYC).", "r²SCAN relaxation and single point of the cleaved cell, in our DFT code (140 atoms): 6,092 s on 32 vCPUs (AMD EPYC).", "r²SCAN relaxation and single point of the cleaved cell, in our DFT code (140 atoms): 324 s on one H100.", "PBEsol relaxation of the bulk, in our DFT code (2 atoms): 14 s on 16 vCPUs (AMD EPYC).", "PBEsol single points of the bicrystal and the perfect crystal, in our DFT code (140 atoms): 31 s on one H100.", "PBEsol single point of the cleaved cell, in our DFT code (140 atoms): 74 s on one H100.", "RPBE relaxation of the bulk, in our DFT code (2 atoms): 17 s on 16 vCPUs (AMD EPYC).", "RPBE single points of the bicrystal and the perfect crystal, in our DFT code (140 atoms): 42 s on one H100.", "RPBE single point of the cleaved cell, in our DFT code (140 atoms): 79 s on one H100.", "r²SCAN single points of the bicrystal and the perfect crystal, in our DFT code, 2 runs (178 atoms): 70 to 83 s each on one H100.", "search for the perfect crystal's weakest flat cut, on the learned potential PET-MAD (12 atoms): 20 s on 8 vCPUs (AMD EPYC).", "r²SCAN relaxation and single point of the cleaved cell, in our DFT code (12 atoms): 499 s on 8 vCPUs (Intel Xeon)."]}